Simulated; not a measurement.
{"series": "Core-level shifts of the host's atoms around an interstitial guest in zinc-blende InP", "what_changes": "the guest and the charge, and with them at times the shape or the kind of site", "about": "These values are gathered from the members' own records, and the series may have further members that aren't given here. A pair of members is compared in the methods that have both. The methods disagree on it if two put it in opposite orders, each by more than any stated margin, and it's otherwise too close to tell if one is within that margin. Signs are counted likewise. A percentage is null where the mean size is within the margin. Agreement between methods doesn't show that they're right.", "quantities": [{"quantity": "the P 2p shift of any P that is bonded to H, or else of the defect's own P, or else of the one whose bonds it changes most, or if our count of bonds finds none, of the one within 5.5 Å that has the largest initial-state shift, against its own site in the perfect crystal (or, if it's on none, the mean of the sites), in eV", "methods_and_checks": ["Each is a ΔSCF shift in VASP, with a whole core hole, on r²SCAN's structure in a cell of 216 sites, and is positive for a higher binding energy. A small v is a vacancy. This method missed its lab check: r²SCAN's shifts of hosts' atoms were a mean 56% off those measured for the same bonds at surfaces, at interfaces and in films, mostly too large at charged defects and too small at neutral ones, and its shifts of guests were 89% off. That of Si–H in silicon had the wrong sign, and no metal's line was checked. In our tests on a few gas molecules, the frozen core of this PAW file for P made P 2p shifts about 8% larger than all-electron ΔSCF's in PySCF. With one k-point, atoms that should be alike beside a deep defect in silicon can differ in their places and shifts, and the most shifted of them is the one given. This host's narrow gap probably gives it the same error."], "members": [{"member": "H_i(+1)", "note": "The P is on or near a site of its own, 1.4 Å from the nearest part of the defect, and has 1 H at 1.42 Å and 3 In at 2.58 Å.", "r²SCAN": 1.01, "HSE06": 1.01, "PBEsol": 0.86}, {"member": "H_i(-1)", "note": "The P is on or near a site of its own, 3.0 Å from the nearest part of the defect, and has 4 In at 2.53 to 2.56 Å. It was chosen for its initial-state shift.", "r²SCAN": -0.43, "HSE06": -0.44, "PBEsol": -0.4}, {"member": "O_i(0)", "note": "The P is on or near a site of its own, 1.6 Å from the nearest part of the defect, and has 1 O at 1.58 Å and 3 In at 2.53 to 2.55 Å.", "r²SCAN": 1.04, "HSE06": 1.01, "PBEsol": 0.95}], "agreement": {"margin": 0.1, "all methods": {"on_each_member's_sign": {"agree": 3, "disagree": 0}, "on_each_pair's_order": {"agree": 2, "disagree": 0, "too_close_to_tell": 1}}, "HSE06 against r²SCAN": {"on_each_member's_sign": {"agree": 3, "disagree": 0}, "on_each_pair's_order": {"agree": 2, "disagree": 0, "too_close_to_tell": 1}, "mean_difference": -0.0133, "mean_absolute_difference_as_percent_of_the_mean_size": 1.6, "mean_absolute_difference_in_changes_between_members_as_percent_of_their_mean_size": 2.0}, "PBEsol against r²SCAN": {"on_each_member's_sign": {"agree": 3, "disagree": 0}, "on_each_pair's_order": {"agree": 2, "disagree": 0, "too_close_to_tell": 1}, "mean_difference": -0.07, "mean_absolute_difference_as_percent_of_the_mean_size": 10.9, "mean_absolute_difference_in_changes_between_members_as_percent_of_their_mean_size": 12.2}}}, {"quantity": "the In 3d shift of the defect's own In, or else of the one whose bonds it changes most, or if our count of bonds finds none, of the one within 5.5 Å that has the largest initial-state shift, against its own site in the perfect crystal (or, if it's on none, the mean of the sites), in eV", "methods_and_checks": ["Each is a ΔSCF shift in VASP, with a whole core hole, on r²SCAN's structure in a cell of 216 sites, and is positive for a higher binding energy. A small v is a vacancy. This method missed its lab check: r²SCAN's shifts of hosts' atoms were a mean 56% off those measured for the same bonds at surfaces, at interfaces and in films, mostly too large at charged defects and too small at neutral ones, and its shifts of guests were 89% off. That of Si–H in silicon had the wrong sign, and no metal's line was checked. With one k-point, atoms that should be alike beside a deep defect in silicon can differ in their places and shifts, and the most shifted of them is the one given. This host's narrow gap probably gives it the same error."], "members": [{"member": "H_i(+1)", "note": "The In is on or near a site of its own, 2.1 Å from the nearest part of the defect, and has 1 H at 2.14 Å and 3 P at 2.50 Å.", "r²SCAN": 0.87, "HSE06": 0.91, "PBEsol": 0.78}, {"member": "H_i(-1)", "note": "The In is on or near a site of its own, 2.1 Å from the nearest part of the defect, and has 1 H at 2.06 Å and 4 P at 2.56 to 2.74 Å.", "r²SCAN": -0.6, "HSE06": -0.61, "PBEsol": -0.57}, {"member": "O_i(0)", "note": "The In is on or near a site of its own, 2.1 Å from the nearest part of the defect, and has 1 O at 2.09 Å and 3 P at 2.52 to 2.53 Å.", "r²SCAN": -0.03, "HSE06": -0.04, "PBEsol": -0.04}], "agreement": {"margin": 0.1, "all methods": {"on_each_member's_sign": {"agree": 2, "disagree": 0, "too_close_to_tell": 1}, "on_each_pair's_order": {"agree": 3, "disagree": 0}}, "HSE06 against r²SCAN": {"on_each_member's_sign": {"agree": 2, "disagree": 0, "too_close_to_tell": 1}, "on_each_pair's_order": {"agree": 3, "disagree": 0}, "mean_difference": 0.00667, "mean_absolute_difference_as_percent_of_the_mean_size": 4.0, "mean_absolute_difference_in_changes_between_members_as_percent_of_their_mean_size": 3.4}, "PBEsol against r²SCAN": {"on_each_member's_sign": {"agree": 2, "disagree": 0, "too_close_to_tell": 1}, "on_each_pair's_order": {"agree": 3, "disagree": 0}, "mean_difference": -0.0233, "mean_absolute_difference_as_percent_of_the_mean_size": 8.7, "mean_absolute_difference_in_changes_between_members_as_percent_of_their_mean_size": 8.2}}}]}